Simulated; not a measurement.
{"material": "amorphous La₄₉Si₄₅Ti₆ oxide", "family": "silicate, aluminate and oxynitride glasses", "design": {"Al": 0, "Mg": 0, "Sr": 0, "La": 49, "Y": 0, "Sc": 0, "Ta": 0, "Ti": 6, "nitrogen": 0}, "nominal_atomic_percent": {"La": 17.79, "Si": 16.33, "Ti": 2.18, "O": 63.7}, "method": "One small cell of this glass, which a learned potential quenched from the melt. r²SCAN in the DFT code relaxed the atoms without spin, in a cell whose volume the potential had set, and HSE06 was run on the result. A gap lies between a cell's highest filled and lowest empty levels at Γ, so tail and defect states count. The formation energy is from the elements' crystals and O₂ and N₂ molecules, with no correction. The quench is many orders of magnitude faster than any real melt's, and the glass has no hydrogen or pores, so a deposited film may be denser or lighter. This composition may crystallise or unmix when it is really melted.", "check_against_measurements": "None of these values has been checked against measurements.", "atoms_in_the_cell": {"La": 14, "O": 51, "Si": 13, "Ti": 2}, "shows_crystalline_order": false, "formation_energy_ev_per_atom": -3.377, "r2scan_gap_ev": 4.025, "hse06_gap_ev": 5.38, "relaxation": {"converged": true, "steps": 9, "energy_change_ev": -0.142, "largest_force_left_ev_per_angstrom": 0.034}, "structure_from_the_learned_potential": {"cubic_cell_side_angstrom": 10.553, "positions_angstrom": {"La": [[5.543, 6.59, 4.54], [1.469, 1.831, 2.721], [0.406, 5.712, 1.988], [8.584, 2.388, 1.509], [8.377, 5.814, 9.401], [2.026, 0.533, 9.423], [1.548, 7.476, 8.552], [6.201, 8.58, 7.615], [1.981, 3.601, 6.995], [6.131, 10.383, 4.243], [9.099, 8.029, 5.012], [4.596, 7.9, 0.712], [5.703, 2.671, 7.164], [9.038, 1.591, 8.104]], "O": [[2.07, 9.045, 0.169], [4.682, 4.305, 3.611], [2.363, 7.224, 1.907], [10.469, 10.34, 8.825], [5.338, 2.064, 5.001], [8.923, 4.462, 5.373], [4.292, 8.634, 4.09], [1.917, 8.157, 5.145], [2.846, 0.022, 5.203], [10.503, 8.496, 6.911], [2.225, 4.314, 2.45], [5.902, 6.518, 2.008], [7.812, 0.215, 0.417], [6.033, 6.363, 9.167], [4.934, 10.068, 1.941], [8.381, 5.394, 1.236], [10.184, 0.455, 1.509], [8.1, 6.515, 6.872], [6.796, 1.256, 8.752], [5.113, 10.42, 6.563], [4.239, 4.416, 8.071], [7.794, 4.031, 7.757], [0.031, 2.371, 6.38], [3.286, 1.566, 7.409], [7.982, 1.661, 5.904], [6.862, 2.717, 2.961], [2.974, 5.827, 4.577], [8.261, 9.657, 7.702], [2.015, 9.657, 2.92], [6.806, 8.507, 5.334], [1.022, 2.741, 9.073], [2.455, 3.215, 4.741], [2.916, 1.099, 0.898], [3.526, 6.643, 9.422], [1.497, 5.974, 6.705], [0.348, 6.322, 4.271], [5.621, 9.603, 9.776], [0.326, 3.303, 1.1], [4.63, 6.865, 6.997], [7.956, 6.668, 3.525], [9.904, 2.455, 3.472], [4.331, 1.964, 2.72], [8.338, 9.8, 3.254], [0.387, 5.29, 9.863], [6.319, 4.744, 5.771], [9.7, 7.821, 9.238], [9.14, 3.322, 9.839], [5.494, 1.506, 0.345], [10.527, 8.31, 1.815], [7.878, 7.976, 1.084], [2.854, 9.573, 7.757]], "Si": [[1.628, 6.563, 5.2], [7.782, 4.98, 6.416], [1.574, 8.622, 1.664], [0.176, 3.688, 10.087], [3.519, 0.088, 6.721], [4.428, 0.953, 1.447], [7.545, 6.626, 1.961], [9.664, 9.056, 8.184], [6.444, 0.414, 10.092], [3.045, 4.379, 3.803], [4.623, 5.975, 8.378], [5.42, 2.841, 3.612], [2.817, 9.197, 4.307]], "Ti": [[9.28, 2.679, 5.154], [9.002, 9.59, 1.605]]}}, "structure_relaxed_by_dft": {"cubic_cell_side_angstrom": 10.553, "positions_angstrom": {"La": [[5.534, 6.564, 4.563], [1.45, 1.81, 2.772], [0.407, 5.69, 2.024], [8.582, 2.383, 1.531], [8.349, 5.842, 9.449], [2.021, 0.542, 9.436], [1.536, 7.492, 8.578], [6.237, 8.601, 7.598], [2.016, 3.613, 7.073], [6.071, 10.348, 4.189], [9.084, 8.021, 5.026], [4.66, 7.854, 0.661], [5.751, 2.686, 7.144], [9.063, 1.601, 8.103]], "O": [[2.045, 9.052, 0.159], [4.677, 4.275, 3.61], [2.325, 7.187, 1.858], [10.489, 10.32, 8.778], [5.353, 2.048, 5.003], [8.983, 4.574, 5.435], [4.292, 8.627, 4.045], [1.961, 8.135, 5.152], [2.837, 0.01, 5.186], [10.547, 8.445, 6.894], [2.199, 4.238, 2.528], [5.907, 6.478, 2.006], [7.773, 0.237, 0.462], [6.016, 6.405, 9.18], [4.907, 10.034, 1.886], [8.406, 5.39, 1.289], [10.186, 0.458, 1.499], [8.022, 6.584, 6.871], [6.808, 1.24, 8.753], [5.096, 10.405, 6.532], [4.278, 4.436, 8.009], [7.802, 4.108, 7.792], [0.029, 2.439, 6.406], [3.272, 1.55, 7.412], [7.988, 1.825, 5.959], [6.844, 2.715, 2.948], [2.986, 5.819, 4.575], [8.325, 9.692, 7.517], [2.004, 9.628, 2.907], [6.783, 8.52, 5.277], [0.981, 2.723, 9.087], [2.506, 3.191, 4.827], [2.865, 1.101, 0.935], [3.52, 6.647, 9.35], [1.538, 5.968, 6.723], [0.358, 6.32, 4.299], [5.663, 9.577, 9.762], [0.344, 3.306, 1.108], [4.722, 6.867, 6.951], [7.945, 6.664, 3.553], [9.904, 2.48, 3.506], [4.341, 1.896, 2.74], [8.372, 9.812, 3.238], [0.362, 5.275, 9.862], [6.364, 4.708, 5.754], [9.606, 7.856, 9.198], [9.117, 3.308, 9.882], [5.42, 1.486, 0.301], [10.513, 8.298, 1.8], [7.862, 7.962, 1.111], [2.849, 9.568, 7.764]], "Si": [[1.648, 6.554, 5.219], [7.789, 5.03, 6.442], [1.56, 8.598, 1.644], [0.148, 3.68, 10.1], [3.506, 0.076, 6.716], [4.389, 0.929, 1.432], [7.546, 6.616, 1.989], [9.672, 9.06, 8.111], [6.427, 0.415, 10.093], [3.053, 4.348, 3.857], [4.644, 5.992, 8.333], [5.41, 2.815, 3.606], [2.819, 9.185, 4.286]], "Ti": [[9.291, 2.795, 5.191], [8.996, 9.594, 1.595]]}}, "run_times": ["a learned potential's quench at 7 K/ps in LAMMPS, 4 melts to a run, 4 runs (397 to 402 atoms): 2,905 to 3,108 s each on 4 vCPUs (AMD EPYC).", "a learned potential's quench of 6 small cells in LAMMPS (80 atoms): 340 s on 4 vCPUs (AMD EPYC).", "r²SCAN relaxation, 6 runs (77 to 80 atoms): 44 to 117 s each on 16 vCPUs (Intel Xeon).", "r²SCAN single point, 6 runs (77 to 80 atoms): 9 to 20 s each on 16 vCPUs (Intel Xeon).", "HSE06 single point, 6 runs (77 to 80 atoms): 23 to 45 s each on 16 vCPUs (Intel Xeon)."]}